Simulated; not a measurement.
{"material": "I4/mmm TiAl₃(101) on F-43m CdTe(110)", "family": "metals on semiconductors and insulators", "design": {"substrate": "CdTe", "film": "TiAl3", "fit": 1}, "method": "One abrupt interface between two stoichiometric slabs in vacuum, at 0 K, with the film strained to the substrate. Indices are on the axes of each space group's standard setting. Each crystal was relaxed beforehand in r²SCAN+rVV10 in VASP. The learned potential PET-MAD ranked its faces and endings, and with D3 chose the arrangement, and but for magnetic metals and some other magnets set the film's thinning and inner displacements and each slab's far face, which DFT holds as they are. r²SCAN+rVV10 in our DFT code (PAW, 480 eV, dipole correction) relaxed up to 6 Å on each side of the interface, and the same atoms of each slab alone, for up to three pairs of endings. The values are those of the pair with the highest work of separation less the cost of its two cuts, which is the potential's less what the bare slabs gain in DFT. Band edges are those of the unstrained bulk crystals in HSE06, plus any spin–orbit shift from r²SCAN in VASP, lined up by the atoms' potentials in each slab's middle, and followed to the interface along any field there.", "check_against_measurements": {"summary": "The barriers were compared with published measurements on 249 pairs, whatever face was measured and with a pair's two barriers related by its measured gap, and were 0.45 eV off for electrons and 0.53 for holes (root mean square), with the largest misses on wide gaps. Their differences between two substrates under one metal beat predicting none, though for electrons only narrowly without the gaps of over 5 eV, but those between two metals on one substrate didn't: they were 0.44 eV off against 0.38, though 70% of those measured at 0.2 eV or more had the right sign. The works were compared with those of 62 pairs, mostly from liquid drops on ceramics or glass and then raised by 28% (the median by which the solid metals' calculated surface energies exceed their liquids' measured surface tensions), and were 0.76 J/m² too high on average, most of all on nitrides, SiC and diamond, and their differences were worse than predicting none (1.04 against 0.54 J/m²). The dipole is unchecked. Where two metals' barriers were calculated to differ by 0.65 eV or more, the measured difference was typically a third of that, so a ranking of metals is the calculation's, and may not hold in real contacts. The 25 electron barriers that were calculated at 0.6 eV or less, with 1.5 eV or more for holes, were 0.5 eV too low on average. About a fifth of the library was added after this comparison: most of its magnets, ordered alloys and semimetals, every crystal of over 24 atoms, and those with Pr, Nd or a noble gas. Eleven electron barriers with those metals, seven of them Cr's, were then 0.77 eV off, or 0.43 without Cr on BN, which was 2.2 eV too low. Three more were stopped unfinished.", "properties": {"electron barrier": {"bar": "missed, with an error in a change of substrate of 0.63 eV, against a bar of 0.40 and 1.31 for predicting no change", "least_change_taken_as_resolved": "0.65 eV"}, "hole barrier": {"bar": "missed, with an error in a change of substrate of 0.80 eV, against a bar of 0.40 and 1.71 for predicting no change", "least_change_taken_as_resolved": "0.8 eV"}}, "failed": {"a barrier's change between two metals on one substrate": "an error of 0.44 eV, against a bar of 0.40 and 0.38 for predicting no change", "work of separation": "an error in a change of 1.04 J/m², against a bar of 0.45 and 0.54 for predicting no change"}}, "known_limit": "Against measurements of liquid metals on crystals with a gap, this method's works of separation did worse than predicting no change. They are those of ideal, clean faces, and can be many times the measured ones, above all on diamond, SiC and nitrides. Our DFT code often warns that a k-mesh, which is shifted off Γ, lacks the crystal's symmetry. For 107 bulk crystals with that warning, the HSE06 gaps were within 0.1 eV of VASP's. Its effect on the slabs is untested.", "warnings": ["Nothing tests how far the two crystals would react in time, or whether this interface could be grown. Other faces, endings or oxygen contents can give very different values."], "caution": "Some of these results are doubtful; see the notes after them.", "substrate": {"formula": "CdTe", "space_group": "F-43m", "lattice_lengths_A": [6.527, 6.527, 6.527], "face": "(110)", "cells_in_the_ending": 1, "outer_planes_before_relaxing": "CdTe, CdTe at 2.3 Å", "on_the_relaxed_bare_face": "each element's outermost atom lies at a depth of 0.0 Å for Te and 0.8 Å for Cd", "hse06_gap_eV": 1.29, "r2scan_rvv10_gap_without_spin_orbit_coupling_eV": 1.17, "spin_orbit_coupling_included": true, "bare_ionisation_energy_eV": 5.45, "bare_electron_affinity_eV": 4.16}, "film": {"formula": "TiAl3", "space_group": "I4/mmm", "lattice_lengths_A": [3.816, 3.816, 8.548], "face": "(101)", "cells_in_the_ending": 1, "outer_planes_before_relaxing": "Al, Ti at 0.9 Å, Al at 1.7 Å, Al at 2.6 Å", "on_the_relaxed_bare_face": "each element's outermost atom lies at a depth of 0.0 Å for Al and 0.8 Å for Ti", "note": "The lattice lengths are the unstrained crystal's, and the bare levels the strained film's.", "bare_work_function_eV": 4.48}, "fit": "7 cells of TiAl₃(101) on 4 of CdTe(110), with [10-1] along [1-10], in 120.5 Å² and 192 atoms; the film is strained by −1.4% and −2.2% in the plane and +1.1% along its normal", "values": {"electron_barrier_eV": 0.04, "hole_barrier_eV": 1.25, "work_of_separation_J_per_m2": 1.47, "shortest_distance_across_A": 2.57, "interface_dipole_eV": 0.29}, "standard_errors": {"electron_barrier_eV": 0.2, "hole_barrier_eV": 0.2, "interface_dipole_eV": 0.2}, "definitions": {"electron_barrier_eV": "The substrate's conduction edge less the Fermi level.", "hole_barrier_eV": "The Fermi level less the substrate's valence edge.", "work_of_separation_J_per_m2": "The energy to part the interface into two relaxed slabs, with the film still strained.", "shortest_distance_across_A": "The shortest distance between an atom of the substrate and one of the film.", "interface_dipole_eV": "How far joining raises the film's levels against the substrate's, from where a common vacuum level puts them.", "standard_errors": "Rough allowances for tied endings, a field in a slab, charge in r²SCAN's bands or a semimetal's gap on the k-mesh. They aren't statistical, and leave out the method's own error."}, "search": ["the learned potential PET-MAD, with D3's dispersion, relaxed 32 placings of 2 pairs of endings, and has a work of separation of 1.43 J/m² for this one", "CdTe ends, before relaxing and in one cell of its face, in CdTe, CdTe at 2.3 Å", "TiAl₃ ends, before relaxing and in one cell of its face, in Al, Ti at 0.9 Å, Al at 1.7 Å, Al at 2.6 Å"], "other_endings": ["in the same DFT with TiAl₃ ending in Al, Al at 0.9 Å, Ti at 1.7 Å, Al at 2.6 Å, which ranks 0.66 J/m² behind: electron barrier 0.39 eV, hole barrier 0.90 eV, dipole −0.57 eV and work of separation 0.82 J/m², with a bare work function of 3.98 eV for TiAl₃ and Al–Te nearest across (its joined cell's furthest atom, of Cd, moved 2.00 Å; less sure, for a rearranged joined cell and the start of a reaction or of mixing)"], "bonding": "shortest distance across 2.57 Å (Al–Te, the film's atom first); contacts within 1.17 times their covalent radii and 0.7 Å of both atoms' shortest: Al–Te 3.3 per nm² at 2.57–2.75 Å, Al–Cd 8.3 per nm² at 2.75–3.02 Å, Ti–Te 5.8 per nm² at 2.77–3.04 Å, Ti–Cd 6.6 per nm² at 2.82–3.42 Å", "structure": {"cell_A": [[-9.23, 0.0, 0.0], [-4.615, -13.054, 0.0], [0.0, 0.0, 50.4]], "symbols": "Cd Te Cd Te Cd Te Cd Te Cd Te Cd Te Cd Te Cd Te Cd Te Cd Te Cd Te Cd Te Cd Te Cd Te Cd Te Cd Te Cd Te Cd Te Cd Te Cd Te Cd Te Cd Te Cd Te Cd Te Cd Te Cd Te Cd Te Cd Te Cd Te Cd Te Cd Te Cd Te Cd Te Cd Te Cd Te Cd Te Cd Te Cd Te Cd Te Cd Te Al Al Ti Al Al Al Ti Al Al Al Ti Al Al Al Ti Al Al Al Ti Al Al Al Ti Al Al Al Ti Al Al Al Ti Al Al Al Ti Al Al Al Ti Al Al Al Ti Al Al Al Ti Al Al Al Ti Al Al Al Ti Al Al Al Ti Al Al Al Ti Al Al Al Ti Al Al Al Ti Al Al Al Ti Al Al Al Ti Al Al Al Ti Al Al Al Ti Al Al Al Ti Al Al Al Ti Al Al Al Ti Al Al Al Ti Al Al Al Ti Al Al Al Ti Al", "substrate_atoms": 80, "positions_from_the_learned_potential_A": [[-6.93, -2.79, 8.2], [-9.23, -1.49, 7.4], [-9.23, -6.6, 9.82], [-6.93, -4.95, 9.94], [-6.92, -3.26, 12.21], [-9.23, -1.63, 12.21], [-9.23, -0.0, 14.51], [-6.92, -4.9, 14.51], [-6.92, -3.26, 16.82], [-9.23, -1.63, 16.82], [-9.23, -6.53, 19.13], [-6.92, -4.9, 19.13], [-6.92, -3.26, 21.44], [-9.23, -1.63, 21.44], [-9.23, -6.53, 23.74], [-6.92, -4.9, 23.74], [-7.07, -3.12, 25.93], [-9.37, -1.52, 26.17], [-8.68, -7.17, 28.77], [-6.73, -4.91, 28.15], [-2.31, -2.79, 8.2], [-4.62, -1.49, 7.4], [-4.62, -6.6, 9.82], [-2.31, -4.95, 9.94], [-2.31, -3.26, 12.21], [-4.62, -1.63, 12.21], [-4.62, -0.0, 14.51], [-2.31, -4.9, 14.51], [-2.31, -3.26, 16.82], [-4.62, -1.63, 16.82], [-4.62, -6.53, 19.13], [-2.31, -4.9, 19.13], [-2.31, -3.26, 21.44], [-4.62, -1.63, 21.44], [-4.62, -6.53, 23.74], [-2.31, -4.9, 23.74], [-2.36, -3.34, 26.08], [-4.65, -1.65, 26.07], [-3.97, -8.83, 28.81], [-3.04, -5.03, 28.52], [-6.93, -9.32, 8.2], [-9.23, -8.01, 7.4], [-4.62, -0.07, 9.82], [-6.93, -11.48, 9.94], [-6.92, -9.79, 12.21], [-9.23, -8.16, 12.21], [-9.23, -6.53, 14.51], [-6.92, -11.42, 14.51], [-6.92, -9.79, 16.82], [-9.23, -8.16, 16.82], [-4.62, 0.0, 19.13], [-6.92, -11.42, 19.13], [-6.92, -9.79, 21.44], [-9.23, -8.16, 21.44], [-4.62, 0.0, 23.74], [-6.92, -11.42, 23.74], [-7.07, -9.77, 25.96], [-9.28, -7.99, 26.09], [-3.86, -1.44, 28.78], [-7.73, -10.88, 28.6], [-11.54, -9.32, 8.2], [-4.62, -8.01, 7.4], [-9.23, -0.07, 9.82], [-11.54, -11.48, 9.94], [-11.54, -9.79, 12.21], [-4.62, -8.16, 12.21], [-4.62, -6.53, 14.51], [-11.54, -11.42, 14.51], [-11.54, -9.79, 16.82], [-4.62, -8.16, 16.82], [0.0, 0.0, 19.13], [-11.54, -11.42, 19.13], [-11.54, -9.79, 21.44], [-4.62, -8.16, 21.44], [0.0, 0.0, 23.74], [-11.54, -11.42, 23.74], [-11.64, -9.47, 25.71], [-4.8, -8.12, 26.14], [-8.52, -0.14, 28.66], [-11.19, -11.16, 28.01], [-6.6, -1.51, 43.0], [-9.51, -12.7, 42.25], [-3.07, -1.51, 41.38], [-5.76, -1.51, 40.48], [-8.45, -12.7, 39.61], [-11.16, -12.7, 38.74], [-4.63, -1.51, 37.87], [-7.32, -1.51, 36.99], [-10.0, -12.7, 36.1], [-3.48, -1.51, 35.23], [-6.18, -1.51, 34.36], [-8.87, -12.68, 33.5], [-11.56, -12.68, 32.63], [-4.99, -1.52, 31.81], [-3.09, -3.37, 30.85], [-10.42, -12.84, 30.06], [-6.6, -12.7, 43.0], [-4.89, -10.83, 42.25], [-12.3, -12.7, 41.38], [-5.76, -12.7, 40.48], [-3.84, -10.84, 39.61], [-6.54, -10.84, 38.74], [-4.63, -12.7, 37.87], [-7.32, -12.7, 36.99], [-5.39, -10.84, 36.1], [-12.71, -12.69, 35.24], [-6.18, -12.69, 34.38], [-4.26, -10.83, 33.47], [-6.93, -10.83, 32.59], [-5.02, -12.74, 31.75], [-7.72, -1.53, 30.98], [-5.63, -10.87, 30.09], [-11.22, -10.83, 43.0], [-9.51, -8.97, 42.25], [-7.68, -10.84, 41.38], [-10.37, -10.84, 40.48], [-8.45, -8.97, 39.61], [-11.16, -8.97, 38.74], [-9.24, -10.84, 37.87], [-11.94, -10.84, 36.99], [-10.0, -8.97, 36.1], [-8.09, -10.83, 35.24], [-10.79, -10.82, 34.36], [-8.88, -8.98, 33.47], [-11.57, -8.97, 32.57], [-9.64, -10.85, 31.7], [-7.71, -12.69, 30.84], [-10.45, -8.98, 30.0], [-6.6, -8.97, 43.0], [-4.89, -7.11, 42.25], [-12.3, -8.97, 41.38], [-5.76, -8.97, 40.48], [-3.84, -7.11, 39.61], [-6.54, -7.11, 38.74], [-4.63, -8.97, 37.87], [-7.32, -8.97, 36.99], [-5.39, -7.11, 36.1], [-3.48, -8.97, 35.23], [-6.18, -8.97, 34.36], [-4.26, -7.1, 33.47], [-6.95, -7.12, 32.6], [-5.01, -8.95, 31.71], [-12.31, -10.88, 30.79], [-5.83, -7.09, 30.0], [-11.22, -7.11, 43.0], [-9.51, -5.24, 42.25], [-7.68, -7.11, 41.38], [-10.37, -7.11, 40.48], [-8.45, -5.24, 39.61], [-1.93, -5.24, 38.74], [-9.24, -7.11, 37.87], [-2.71, -7.11, 36.99], [-10.0, -5.24, 36.1], [-8.1, -7.12, 35.23], [-10.8, -7.11, 34.36], [-8.87, -5.26, 33.48], [-2.32, -5.23, 32.61], [-9.64, -7.12, 31.72], [-7.72, -9.01, 30.79], [-10.27, -5.17, 30.13], [-6.6, -5.24, 43.0], [-4.89, -3.38, 42.25], [-3.07, -5.24, 41.38], [-5.76, -5.24, 40.48], [-3.84, -3.38, 39.61], [-6.54, -3.38, 38.74], [-4.63, -5.24, 37.87], [-7.32, -5.24, 36.99], [-5.39, -3.38, 36.1], [-3.48, -5.25, 35.24], [-6.18, -5.26, 34.37], [-4.25, -3.39, 33.51], [-6.93, -3.4, 32.64], [-5.02, -5.23, 31.72], [-3.09, -7.02, 30.8], [-5.78, -3.28, 30.06], [-1.98, -3.38, 43.0], [-9.51, -1.51, 42.25], [-7.68, -3.38, 41.38], [-10.37, -3.38, 40.48], [-8.45, -1.51, 39.61], [-1.93, -1.51, 38.74], [-9.24, -3.38, 37.87], [-2.71, -3.38, 36.99], [-0.77, -1.51, 36.1], [-8.09, -3.39, 35.24], [-1.56, -3.38, 34.38], [-8.87, -1.51, 33.53], [-2.32, -1.5, 32.63], [-9.61, -3.34, 31.76], [-7.69, -5.23, 30.84], [-1.2, -1.55, 30.04]], "relaxed_positions_A": [[-6.93, -2.79, 8.2], [-9.23, -1.49, 7.4], [-9.23, -6.6, 9.82], [-6.93, -4.95, 9.94], [-6.92, -3.26, 12.21], [-9.23, -1.63, 12.21], [-9.23, 0.0, 14.51], [-6.92, -4.9, 14.51], [-6.92, -3.26, 16.82], [-9.23, -1.63, 16.82], [-9.23, -6.53, 19.13], [-6.92, -4.9, 19.13], [-6.92, -3.26, 21.44], [-9.23, -1.63, 21.44], [-9.23, -6.53, 23.74], [-6.92, -4.9, 23.74], [-7.04, -3.01, 25.83], [-9.45, -1.54, 26.04], [-8.5, -7.17, 28.82], [-7.63, -3.64, 28.65], [-2.31, -2.79, 8.2], [-4.62, -1.49, 7.4], [-4.62, -6.6, 9.82], [-2.31, -4.95, 9.94], [-2.31, -3.26, 12.21], [-4.62, -1.63, 12.21], [-4.62, 0.0, 14.51], [-2.31, -4.9, 14.51], [-2.31, -3.26, 16.82], [-4.62, -1.63, 16.82], [-4.62, -6.53, 19.13], [-2.31, -4.9, 19.13], [-2.31, -3.26, 21.44], [-4.62, -1.63, 21.44], [-4.62, -6.53, 23.74], [-2.31, -4.9, 23.74], [-2.4, -3.41, 26.13], [-4.62, -1.63, 26.08], [-3.95, -8.89, 28.84], [-3.02, -5.13, 28.5], [-6.93, -9.32, 8.2], [-9.23, -8.01, 7.4], [-4.62, -0.07, 9.82], [-6.93, -11.48, 9.94], [-6.92, -9.79, 12.21], [-9.23, -8.16, 12.21], [-9.23, -6.53, 14.51], [-6.92, -11.42, 14.51], [-6.92, -9.79, 16.82], [-9.23, -8.16, 16.82], [-4.62, 0.0, 19.13], [-6.92, -11.42, 19.13], [-6.92, -9.79, 21.44], [-9.23, -8.16, 21.44], [-4.62, 0.0, 23.74], [-6.92, -11.42, 23.74], [-7.08, -9.72, 25.96], [-9.28, -7.94, 26.14], [-3.83, -1.49, 28.84], [-7.72, -10.9, 28.6], [-11.54, -9.32, 8.2], [-4.62, -8.01, 7.4], [-9.23, -0.07, 9.82], [-11.54, -11.48, 9.94], [-11.54, -9.79, 12.21], [-4.62, -8.16, 12.21], [-4.62, -6.53, 14.51], [-11.54, -11.42, 14.51], [-11.54, -9.79, 16.82], [-4.62, -8.16, 16.82], [0.0, 0.0, 19.13], [-11.54, -11.42, 19.13], [-11.54, -9.79, 21.44], [-4.62, -8.16, 21.44], [0.0, 0.0, 23.74], [-11.54, -11.42, 23.74], [-11.62, -9.47, 25.78], [-4.79, -8.07, 26.15], [-8.52, -0.32, 28.52], [-11.23, -11.33, 27.95], [-6.57, -1.58, 43.08], [-9.48, -12.76, 42.33], [-3.04, -1.58, 41.46], [-5.73, -1.58, 40.55], [-8.43, -12.76, 39.68], [-11.13, -12.77, 38.81], [-4.6, -1.58, 37.94], [-7.29, -1.58, 37.06], [-9.98, -12.76, 36.18], [-3.45, -1.57, 35.3], [-6.16, -1.57, 34.43], [-8.85, -12.74, 33.54], [-11.56, -12.77, 32.61], [-4.98, -1.58, 31.83], [-3.01, -3.45, 30.87], [-10.38, -12.88, 30.05], [-6.57, -12.76, 43.08], [-4.87, -10.9, 42.33], [-12.27, -12.77, 41.46], [-5.73, -12.77, 40.55], [-3.81, -10.9, 39.68], [-6.51, -10.9, 38.81], [-4.6, -12.76, 37.94], [-7.29, -12.77, 37.06], [-5.36, -10.9, 36.18], [-12.68, -12.76, 35.29], [-6.15, -12.75, 34.42], [-4.23, -10.89, 33.52], [-6.91, -10.89, 32.64], [-4.99, -12.78, 31.78], [-7.67, -1.7, 30.85], [-5.61, -10.93, 30.1], [-11.19, -10.9, 43.08], [-9.48, -9.03, 42.33], [-7.66, -10.9, 41.46], [-10.35, -10.9, 40.55], [-8.43, -9.04, 39.68], [-11.13, -9.04, 38.81], [-9.21, -10.9, 37.94], [-11.91, -10.9, 37.06], [-9.98, -9.03, 36.18], [-8.07, -10.9, 35.3], [-10.77, -10.9, 34.4], [-8.86, -9.06, 33.53], [-11.56, -9.03, 32.61], [-9.64, -10.9, 31.75], [-7.67, -12.71, 30.87], [-10.41, -8.98, 30.06], [-6.57, -9.03, 43.08], [-4.87, -7.17, 42.33], [-12.27, -9.04, 41.46], [-5.73, -9.04, 40.55], [-3.81, -7.17, 39.68], [-6.51, -7.17, 38.81], [-4.6, -9.03, 37.94], [-7.29, -9.04, 37.06], [-5.36, -7.17, 36.18], [-3.45, -9.04, 35.3], [-6.15, -9.04, 34.42], [-4.22, -7.18, 33.54], [-6.95, -7.19, 32.65], [-5.0, -9.0, 31.76], [-12.25, -10.92, 30.74], [-5.8, -7.14, 30.08], [-11.19, -7.17, 43.08], [-9.48, -5.3, 42.33], [-7.66, -7.17, 41.46], [-10.35, -7.17, 40.55], [-8.43, -5.31, 39.68], [-1.9, -5.31, 38.81], [-9.21, -7.17, 37.94], [-2.68, -7.17, 37.06], [-9.98, -5.31, 36.18], [-8.07, -7.18, 35.3], [-10.77, -7.17, 34.43], [-8.84, -5.31, 33.54], [-2.3, -5.3, 32.66], [-9.62, -7.19, 31.79], [-7.69, -9.1, 30.83], [-10.24, -5.28, 30.13], [-6.57, -5.3, 43.08], [-4.87, -3.44, 42.33], [-3.04, -5.31, 41.46], [-5.73, -5.31, 40.55], [-3.81, -3.44, 39.68], [-6.51, -3.44, 38.81], [-4.6, -5.31, 37.94], [-7.29, -5.31, 37.06], [-5.36, -3.44, 36.18], [-3.45, -5.31, 35.3], [-6.15, -5.32, 34.42], [-4.22, -3.44, 33.55], [-6.92, -3.45, 32.67], [-5.0, -5.34, 31.82], [-3.06, -7.08, 30.83], [-5.55, -3.45, 30.15], [-1.96, -3.44, 43.08], [-9.48, -1.58, 42.33], [-7.66, -3.44, 41.46], [-10.35, -3.44, 40.55], [-8.43, -1.58, 39.68], [-1.9, -1.58, 38.81], [-9.21, -3.44, 37.94], [-2.68, -3.44, 37.06], [-0.75, -1.58, 36.18], [-8.06, -3.44, 35.3], [-1.53, -3.44, 34.42], [-8.84, -1.57, 33.55], [-2.33, -1.55, 32.66], [-9.62, -3.42, 31.82], [-7.64, -5.29, 30.88], [-1.17, -1.54, 30.1]], "largest_force_eV_per_A": 0.029}, "notes_on_the_results": {"warnings": ["The Fermi level has reached r²SCAN's own conduction band, whose carriers hold it back, so the barriers are less sure. The edges are read just behind the relaxed atoms.", "The joined cell has rearranged, moving an atom of Cd in CdTe by 2.5 Å, and another search could end elsewhere.", "The crystals have begun to react or mix, and the values include that. These atoms have lost at least half of their shortest bonds to their own crystal, and are bonded to the other: 2 Te of CdTe (from Cd to Al) and 1 Cd of CdTe (from Te to Al)."]}, "run_times": ["structure search with the learned potential PET-MAD and D3 (192 atoms): 344 s on 16 vCPUs (AMD EPYC).", "r²SCAN+rVV10 potentials and edges of a bulk crystal in our DFT code (2 atoms): 4 s on 16 vCPUs (AMD EPYC).", "HSE06 band edges of a bulk crystal in our DFT code (2 atoms): 9 s on 16 vCPUs (AMD EPYC).", "r²SCAN+rVV10 relaxation of a slab in our DFT code, 5 runs (80 to 192 atoms): 41 to 1,006 s each on 16 vCPUs (AMD EPYC).", "r²SCAN+rVV10 single point of a slab in our DFT code, 2 runs (192 atoms): 353 to 962 s each on 60 vCPUs (AMD EPYC).", "r²SCAN+rVV10 single point of a slab in our DFT code, 3 runs (80 to 112 atoms): 97 to 133 s each on 16 vCPUs (AMD EPYC)."]}